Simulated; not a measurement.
{"formula": "Zr6OsCl15", "space_group": "Im-3m", "property": "magnetic ordering temperature, exchange couplings and magnons", "method": {"name": "r²SCAN linear response, with a classical Monte Carlo", "program": "The DFT code and UppASD 6.0.2"}, "notes": ["These values belong to the calculated collinear order, which may well not be the real one, and another order would have others.", "The spins are turned slightly, with all the electrons free to relax, and the energy is mapped on E = −Σ J e·e over pairs of unit vectors, so a positive J favours parallel spins.", "The model leaves out anisotropy, which can hold a collinear order against a small gain.", "The Curie–Weiss temperature is much rougher than an ordering temperature, and can have the wrong sign where couplings compete.", "A coupling's neighbours are the number of such pairs that an atom of its first site has, on average.", "The values leave out spin–orbit coupling.", "The remaining notes are on the crystal's structure and ground state.", "Without a U, r²SCAN+rVV10 can turn an insulating oxide or halide with moments into a metal.", "r²SCAN+rVV10 can give a metal moments that are too large, or that the real one lacks, and can choose the wrong order."], "caution": "Some of these results are doubtful; see the notes after them.", "values": {"curie_temperature_K": null, "mean_field_temperature_K": null, "curie_weiss_temperature_K": 33, "model_keeps_the_order": false, "magnon_bandwidth_meV": null, "mean_spins_with_what_they_induce_μB": {"Zr": 0.15}, "chief_couplings": [{"pair": "Zr–Zr", "distance_Å": 3.59, "neighbours": 4, "J_meV": 0.95}, {"pair": "Zr–Zr", "distance_Å": 5.08, "neighbours": 1, "J_meV": 2.79}, {"pair": "Zr–Zr", "distance_Å": 10.3, "neighbours": 4, "J_meV": 0.12}, {"pair": "Zr–Zr", "distance_Å": 10.3, "neighbours": 2, "J_meV": -0.02}, {"pair": "Zr–Zr", "distance_Å": 10.91, "neighbours": 8, "J_meV": 0.12}, {"pair": "Zr–Zr", "distance_Å": 11.49, "neighbours": 4, "J_meV": 0.12}, {"pair": "Zr–Zr", "distance_Å": 13.09, "neighbours": 8, "J_meV": 0.06}]}, "structure": {"cell": {"a": 10.304}, "sites": [["Zr", "12e", 0.2467, 0, 0], ["Os", "2a", 0, 0, 0], ["Cl", "6b", 0, 0.5, 0.5], ["Cl", "24h", 0, 0.2491, 0.2491]], "relaxed_in": "r²SCAN+rVV10", "starting_structure": "a guess, made by putting other elements into another crystal's structure, and relaxing or resizing it with learned potentials"}, "ground_state": {"method": "r²SCAN+rVV10", "program": "dft", "energy_above_hull_meV_per_atom": 4, "magnetic_order": "ferromagnetic", "kind_of_order_is_decided_in_this_method": false}, "notes_on_the_results": {"notes": ["No d or f shell in it has a moment of over 0.25 μB, so the model takes the atoms with the largest moments for its spins. Such moments needn't act as rigid spins, so its temperatures may be far off.", "An oxide or a halide without a gap is often a false metal, whose couplings can be far from the real crystal's.", "In this calculation it is a metal. The moment on Os (0.11 μB) counts as induced, and not as a spin. Induced moments are by Hirshfeld's partitioning.", "All of one atom's couplings add up to: Zr +8.52 meV. The model fades them out between 12 and 24 Å, and each sum is of the faded ones, though the chief couplings are given whole.", "Cooled in UppASD, the model ends in another collinear order, 0.05 meV per spin below this order. That gain is 1.2% of the cooled state's energy. In that state the Zr–Zr pairs at 9.62 Å that are parallel in this order have a mean cosine of −1.00, and the Zr–Zr pairs at 12.04 Å that are parallel in this order have a mean cosine of −1.00.", "In a classical Monte Carlo (UppASD) the cooled state orders at 20 K, against 33 K in mean field. Since that state isn't the collinear order that was calculated, neither of its temperatures is given as a value. Moments this small change their size as they turn, which the model leaves out, so the temperatures may be wrong by a factor of two or more.", "The response is on a k-mesh of 216 points, with a smearing of 0.1 eV.", "A metal's distant couplings converge slowly. In our test on 142 metals of up to 16 atoms, by the force theorem, a k-mesh 1.5 times as fine, with the couplings faded out by 36 Å, changed the mean-field temperature by a median 1%. It changed those stiffnesses and magnon speeds that we would give as values by a median 3%, and one in ten by over 14%, and it reversed the order's stability against small turns in 9 of the metals.", "The remaining notes are on the crystal's structure and ground state.", "The magnetic order is undecided, since the lowest states are too close to rank with confidence.", "The ground state's Fermi level lies about 0.2 eV below a gap of about 1.1 eV, with 1 hole between them for every 22 atoms."]}, "run_times": {"this_property": ["r²SCAN single point (22 atoms, 3×3×3 k-mesh, spin-polarised, light settings): 17 s on 4 vCPUs (Intel Xeon).", "r²SCAN single point with exchange couplings (22 atoms, 6×6×6 k-mesh, spin-polarised): 8.0 min on 16 vCPUs (Intel Xeon).", "UppASD, classical Heisenberg Monte Carlo temperature scan with the model's ground state (6 spins and 1,944 couplings per cell, supercells of some thousands of spins): 7.0 min on 2 vCPUs (Intel Xeon).", "Together these used 2.4 vCPU-hours."]}}